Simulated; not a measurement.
{"formula": "La3Ni2Al2", "space_group": "Pbcm", "property": "orbital make-up of the electronic states", "method": {"name": "r²SCAN, with Löwdin's projections of the states", "program": "our DFT code", "known_error": "In our tests on 61 crystals, our DFT code and VASP agreed within 0.05 eV on a centre and 1 point on a share nine times in ten, but another choice of orbitals often changes a share by 10 to 60% of itself, and typically moves a centre by 0.1 eV, or by 0.3 for an early metal's d and 0.7 for a metal's p."}, "notes": ["Our DFT code projects the states on free atoms' orbitals, made orthogonal by Löwdin's method, and our own script averages over energy, so counts and shares are approximate.", "A shell's centre is the mean energy of the middle 80% of its filled states, over all its element's atoms, and its marks are the means around their 10% and 90% points. Its count includes its share of the bonds, so a formally empty shell has one too.", "Energies are from the Fermi level, and states are counted down to −12 eV, or −17 for La 5d and Al 3p. A shell may have gaps between its marks, so its centre is a mean and needn't be a level. Weight in a distant band can pull a mark far out, and the centre too.", "Densities of states are of both spins, and are converged to about 5%, except beside narrow peaks and in dips. Those at the Fermi level are averaged over about 0.1 eV, so beside a steep edge they take in its tail.", "The rest of the states lies in shells that aren't named, such as most elements' outer s, or in no orbital, as between the atoms. Most metals' empty p shells aren't projected on, so their neighbours' counts and shares take in part of that weight.", "The d shell of La is wide enough to take in part of the neighbours' states, so its weight in the filled states and at the Fermi level can be too high.", "The f shell of La is empty in the free atom, so its count is mixed in from other states, and its weight in the filled states and at the Fermi level depends much on the projection."], "values": {"filled_shells": {"La 5d": {"electrons_per_atom": 2.3, "centre_eV": -1.89, "lower_mark_eV": -4.8, "upper_mark_eV": -0.3}, "La 4f": {"electrons_per_atom": 0.2, "centre_eV": -1.33, "lower_mark_eV": -3.1, "upper_mark_eV": -0.2}, "Ni 3d": {"electrons_per_atom": 8.9, "centre_eV": -1.92, "lower_mark_eV": -2.7, "upper_mark_eV": -1.1}, "Al 3p": {"electrons_per_atom": 2.2, "centre_eV": -1.8, "lower_mark_eV": -3.7, "upper_mark_eV": -0.3}}, "states_at_the_fermi_level_per_eV_per_atom": 0.76, "mean_states_per_eV_per_atom_in_ranges_from_the_fermi_level": {"−1.5 to 0 eV": 0.89, "−0.3 to 0 eV": 0.78, "0 to 0.3 eV": 0.68, "0 to 1.5 eV": 0.88}, "shares_at_the_fermi_level_percent": {"La 5d": 48, "Al 3p": 21, "Ni 3d": 16, "La 4f": 6, "the rest": 10}, "states_at_the_fermi_level_per_eV_per_atom_of_its_element": {"La 5d": 0.84, "La 4f": 0.1, "Ni 3d": 0.43, "Al 3p": 0.55}}, "structure": {"cell": {"a": 5.799, "b": 8.469, "c": 13.144}, "sites": [["La", "4d", 0.1885, 0.2487, 0.25], ["La", "8e", 0.3332, 0.5969, 0.5939], ["Ni", "8e", 0.1034, 0.5345, 0.0868], ["Al", "4c", 0.1397, 0.25, 0], ["Al", "4d", 0.3, 0.6016, 0.25]], "relaxed_in": "r²SCAN", "starting_structure": "a guess, made by putting other elements into another crystal's structure, and relaxing or resizing it with learned potentials"}, "ground_state": {"method": "r²SCAN", "program": "our DFT code", "energy_above_hull_meV_per_atom": 40, "magnetic_order": "none"}, "notes_on_the_results": {"notes": ["Within 1.5 eV of the Fermi level the density of states, per eV and atom and averaged over about 0.1 eV, is highest (1.63) at the lower end of that range. Within 1.5 eV of the Fermi level it is lowest (0.66) at the upper end of that range."]}, "run_times": {"this_property": ["Our DFT code, r²SCAN single point with density of states (28 atoms, 90 k-points, 480-point k-mesh for the density of states): 4.4 min on 16 vCPUs (Intel Xeon)."]}}